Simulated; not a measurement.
{"material": "Pm-3m RbMnF₃(110) on Pnma CaZrO₃(001)", "family": "junctions of semiconductors and insulators", "design": {"substrate": "CaZrO3", "film": "RbMnF3", "fit": 1}, "method": "One abrupt interface between two stoichiometric slabs in vacuum, at 0 K, with the film strained to the substrate. Indices are on the axes of each space group's standard setting. Each crystal was relaxed beforehand in r²SCAN+rVV10 in VASP. The learned potential PET-MAD ranked its faces and endings, and with D3 chose the arrangement, and but for magnetic metals and some other magnets set the film's thinning and inner displacements and each slab's far face, which DFT holds as they are. r²SCAN+rVV10 in our DFT code (PAW, 480 eV, dipole correction) relaxed up to 6 Å on each side of the interface, and the same atoms of each slab alone, for up to three pairs of endings. The values are those of the pair with the highest work of separation less the cost of its two cuts, which is the potential's less what the bare slabs gain in DFT. Band edges are those of the unstrained bulk crystals in HSE06, plus any spin–orbit shift from r²SCAN in VASP, lined up by the atoms' potentials in each slab's middle, and followed to the interface along any field there.", "check_against_measurements": {"summary": "The valence offsets were compared with published measurements on 103 pairs, whatever face was measured, and the conduction offsets on 40, many of them derived from measured gaps. They were 0.91 and 0.93 eV off (root mean square). Half of the valence offsets were within 0.38 eV, but 19 missed by over 1 eV, and the worst by 3.9 eV. Sorted afterwards, those with a face that is said to be made neutral by a partly filled plane, or with a warning of a field, did no better than predicting no change, and those with a gap of over 6 eV were about 1.2 eV off. The work and the dipole are unchecked. About a fifth of the library was added after this comparison: most of its magnets, ordered alloys and semimetals, every crystal of over 24 atoms, and those with Pr, Nd or a noble gas.", "properties": {"valence offset": {"bar": "missed, with a mean error in a change of 0.92 eV, against a bar of 0.35 and 1.76 for predicting no change", "least_change_taken_as_resolved": "0.95 eV"}, "conduction offset": {"bar": "missed, with a mean error in a change of 0.70 eV, against a bar of 0.35 and 1.42 for predicting no change", "least_change_taken_as_resolved": "0.95 eV"}}}, "known_limit": "Our DFT code often warns that a k-mesh, which is shifted off Γ, lacks the crystal's symmetry. For 107 bulk crystals with that warning, the HSE06 gaps were within 0.1 eV of VASP's. Its effect on the slabs is untested.", "warnings": ["HSE06 can miss a magnet's gap by over 1 eV. It makes those of iron(III)'s and chromium(III)'s oxides too wide, and those of manganese(II)'s compounds too narrow.", "Nothing tests how far the two crystals would react in time, or whether this interface could be grown. Other faces, endings or oxygen contents can give very different values."], "caution": "Some of these results are doubtful; see the notes after them.", "substrate": {"formula": "CaZrO3", "space_group": "Pnma", "lattice_lengths_A": [5.766, 7.999, 5.572], "face": "(001)", "cells_in_the_ending": 1, "outer_planes_before_relaxing": "O₂, O at 0.5 Å, Ca₂Zr₂ at 1.1 Å, O at 1.7 Å", "on_the_relaxed_bare_face": "each element's outermost atom lies at a depth of 0.0 Å for O, 0.5 Å for Ca and 0.8 Å for Zr", "hse06_gap_eV": 5.63, "r2scan_rvv10_gap_without_spin_orbit_coupling_eV": 4.57, "spin_orbit_coupling_included": true, "bare_ionisation_energy_eV": 7.06, "bare_electron_affinity_eV": 1.43}, "film": {"formula": "RbMnF3", "space_group": "Pm-3m", "lattice_lengths_A": [4.2, 4.2, 4.2], "face": "(110)", "cells_in_the_ending": 1, "outer_planes_before_relaxing": "F₂, Rb₂Mn₂F₂ at 1.5 Å, F₄ at 3.0 Å (the cut goes through a plane of F₄, and leaves it partly filled, with F₂)", "on_the_relaxed_bare_face": "each element's outermost atom lies at a depth of 0.0 Å for F, 1.1 Å for Rb and 1.3 Å for Mn", "space_group_note": "The group is that without the spins. The cell was relaxed in a magnetic order of lower symmetry.", "note": "The lattice lengths are the unstrained crystal's, and the bare levels the strained film's.", "hse06_gap_eV": 5.49, "r2scan_rvv10_gap_without_spin_orbit_coupling_eV": 3.63, "spin_orbit_coupling_included": false, "bare_ionisation_energy_eV": 7.16, "bare_electron_affinity_eV": 1.68}, "fit": "1 cell of RbMnF₃(110) on 1 of CaZrO₃(001), with [1-10] along [100], in 46.1 Å² and 140 atoms; the film is strained by −2.9% and −4.8% in the plane and +3.2% along its normal", "values": {"valence_offset_eV": 0.43, "conduction_offset_eV": 0.29, "work_of_separation_J_per_m2": 1.92, "shortest_distance_across_A": 2.04, "interface_dipole_eV": 0.53, "alignment": "staggered (type II), with the lower conduction edge in CaZrO₃ and the higher valence edge in RbMnF₃"}, "standard_errors": {}, "definitions": {"valence_offset_eV": "The film's valence edge less the substrate's.", "conduction_offset_eV": "The film's conduction edge less the substrate's.", "work_of_separation_J_per_m2": "The energy to part the interface into two relaxed slabs, with the film still strained.", "shortest_distance_across_A": "The shortest distance between an atom of the substrate and one of the film.", "interface_dipole_eV": "How far joining raises the film's levels against the substrate's, from where a common vacuum level puts them."}, "search": ["the learned potential PET-MAD, with D3's dispersion, relaxed 32 placings, and has a work of separation of 2.01 J/m² for this one", "CaZrO₃ ends, before relaxing and in one cell of its face, in O₂, O at 0.5 Å, Ca₂Zr₂ at 1.1 Å, O at 1.7 Å", "RbMnF₃ ends, before relaxing and in one cell of its face, in F₂, Rb₂Mn₂F₂ at 1.5 Å, F₄ at 3.0 Å (the cut goes through a plane of F₄, and leaves it partly filled, with F₂)", "the potential has no spin, and was given Zn in place of Mn"], "other_endings": [], "bonding": "shortest distance across 2.04 Å (Mn–O, the film's atom first); contacts within 1.17 times their covalent radii and 0.7 Å of both atoms' shortest: Mn–O 4.3 per nm² at 2.04 Å, F–Zr 4.3 per nm² at 2.18 Å, F–Ca 6.5 per nm² at 2.36–2.61 Å, Rb–O 2.2 per nm² at 2.74 Å", "magnetism": ["bulk RbMnF₃ is antiferromagnetic, with 4.6 µB on Mn, which came lowest from 4 collinear starts in VASP's r²SCAN before it was relaxed, by 14 meV for each magnetic atom; longer and non-collinear orders weren't tried, and the real crystal's may differ", "in our DFT code's spheres, which differ from VASP's, its magnetic atoms nearest the interface have 4.1 µB on Mn, against 4.0 µB on Mn at the bare face; inside the slab they have 4.1 µB on Mn", "RbMnF₃'s cells are counted as magnetic ones, and its slab's moments needn't cancel", "RbMnF₃'s edges leave out spin–orbit coupling", "with spins started as in the bulk, the joined cell has 0.0 µB, and its parts 0.0"], "moments_of_the_structures_atoms_bohr_magnetons": [-0.0, -0.0, -0.0, 0.0, 0.0, 0.0, 0.0, -0.0, -0.0, -0.0, -0.0, -0.0, -0.0, 0.0, 0.0, -0.0, 0.0, 0.0, -0.0, -0.0, -0.0, -0.0, 0.0, 0.0, -0.0, -0.0, 0.0, 0.0, -0.0, -0.0, -0.0, -0.0, -0.0, 0.0, 0.0, -0.0, 0.0, -0.0, -0.0, 0.0, -0.0, 0.0, 0.0, 0.0, 0.0, -0.0, 0.0, 0.0, -0.0, 0.0, -0.0, 0.0, -0.0, 0.0, 0.0, -0.0, 0.0, 0.0, -0.0, 0.0, -0.0, 0.0, -0.0, 0.0, 0.01, -0.01, -0.0, 0.0, -0.05, 0.05, 0.07, -0.07, 0.0, 3.83, -0.0, -0.0, -3.83, 0.0, 0.0, -0.01, -0.0, 0.01, -0.0, 4.07, -0.0, -0.0, -4.07, 0.0, -0.0, -0.0, 0.0, 0.0, 0.0, 4.07, 0.0, -0.0, -4.07, -0.0, 0.0, 0.0, -0.0, -0.0, -0.0, 4.08, 0.0, -0.0, -4.08, -0.0, 0.0, 0.0, -0.0, -0.0, -0.0, 4.08, 0.0, -0.0, -4.08, -0.0, 0.0, -0.0, -0.0, 0.0, 0.0, 4.07, 0.0, -0.0, -4.07, -0.0, 0.0, -0.01, -0.0, 0.01, -0.0, 4.08, -0.0, -0.0, -4.08, 0.0, -0.03, 0.03], "structure": {"cell_A": [[5.766, 0.0, 0.0], [0.0, 7.999, 0.0], [0.0, 0.0, 53.76]], "symbols": "O O O Ca Zr Zr Ca O O O O O O Ca Zr Zr Ca O O O O O O Ca Zr Zr Ca O O O O O O Ca Zr Zr Ca O O O O O O Ca Zr Zr Ca O O O O O O Ca Zr Zr Ca O O O O O O Ca Zr Zr Ca O O O F F Rb Mn F Rb Mn F F F F F Rb Mn F Rb Mn F F F F F Rb Mn F Rb Mn F F F F F Rb Mn F Rb Mn F F F F F Rb Mn F Rb Mn F F F F F Rb Mn F Rb Mn F F F F F Rb Mn F Rb Mn F F F", "substrate_atoms": 70, "positions_from_the_learned_potential_A": [[2.03, 3.94, 7.06], [2.03, 0.07, 7.06], [5.54, 6.0, 7.25], [3.12, 2.0, 7.78], [0.28, 7.93, 7.89], [0.28, 4.07, 7.89], [3.17, 6.0, 7.57], [5.49, 2.0, 7.85], [4.09, 4.37, 8.99], [4.09, 7.63, 8.99], [1.03, 4.34, 9.7], [1.03, 7.65, 9.69], [2.6, 2.0, 10.02], [5.45, 6.0, 10.61], [2.92, 0.0, 10.62], [2.92, 4.0, 10.62], [0.32, 2.0, 10.78], [3.12, 6.0, 11.24], [4.59, 3.51, 11.78], [4.59, 0.49, 11.78], [1.73, 3.55, 12.34], [1.73, 0.45, 12.34], [0.24, 6.0, 12.84], [3.18, 2.0, 13.37], [0.0, 0.0, 13.44], [0.0, 4.0, 13.44], [2.58, 6.0, 13.52], [5.53, 2.0, 14.04], [4.03, 4.45, 14.54], [4.03, 7.54, 14.54], [1.15, 4.45, 15.13], [1.15, 7.54, 15.13], [2.64, 2.0, 15.63], [5.46, 6.0, 16.15], [2.88, 0.0, 16.23], [2.88, 4.0, 16.23], [0.3, 2.0, 16.3], [3.12, 6.0, 16.82], [4.61, 3.55, 17.32], [4.61, 0.45, 17.32], [1.73, 3.55, 17.92], [1.73, 0.45, 17.92], [0.24, 6.0, 18.41], [3.18, 2.0, 18.94], [0.0, 0.0, 19.01], [0.0, 4.0, 19.01], [2.58, 6.0, 19.09], [5.53, 2.0, 19.61], [4.03, 4.45, 20.11], [4.03, 7.54, 20.11], [1.18, 4.48, 20.67], [1.18, 7.52, 20.67], [2.66, 2.0, 21.19], [5.45, 6.0, 21.73], [2.87, 7.99, 21.81], [2.86, 4.01, 21.81], [0.33, 2.0, 21.88], [3.11, 6.0, 22.47], [4.73, 3.69, 22.73], [4.73, 0.3, 22.73], [1.76, 3.52, 23.48], [1.76, 0.48, 23.48], [0.31, 6.0, 24.09], [3.0, 2.0, 24.79], [5.67, 0.01, 24.48], [5.67, 3.98, 24.48], [2.65, 6.0, 24.8], [5.51, 2.0, 24.87], [4.04, 4.25, 25.67], [4.04, 7.75, 25.67], [4.3, 0.0, 46.7], [4.3, 4.0, 46.7], [0.02, 2.0, 45.67], [3.09, 0.0, 45.28], [2.81, 6.0, 45.35], [0.02, 6.0, 45.67], [3.09, 4.0, 45.28], [2.81, 2.0, 45.35], [1.53, 4.0, 44.05], [4.49, 4.0, 43.86], [1.53, 0.0, 44.05], [4.49, 0.0, 43.86], [3.05, 6.0, 42.45], [0.19, 4.0, 42.47], [0.2, 2.0, 42.48], [3.05, 2.0, 42.45], [0.19, 0.0, 42.48], [0.2, 6.0, 42.48], [4.51, 0.0, 41.02], [1.62, 0.0, 41.02], [4.51, 4.0, 41.02], [1.62, 4.0, 41.02], [0.18, 2.0, 39.49], [3.06, 0.0, 39.49], [3.06, 6.0, 39.49], [0.18, 6.0, 39.49], [3.06, 4.0, 39.49], [3.06, 2.0, 39.49], [1.62, 4.0, 37.95], [4.51, 4.0, 37.95], [1.62, 0.0, 37.95], [4.51, 0.0, 37.95], [3.06, 6.0, 36.42], [0.18, 4.0, 36.42], [0.18, 2.0, 36.42], [3.06, 2.0, 36.42], [0.18, 0.0, 36.42], [0.18, 6.0, 36.42], [4.51, 0.0, 34.89], [1.62, 0.0, 34.89], [4.51, 4.0, 34.89], [1.62, 4.0, 34.89], [0.18, 2.0, 33.36], [3.06, 0.0, 33.36], [3.06, 6.0, 33.36], [0.18, 6.0, 33.36], [3.06, 4.0, 33.36], [3.06, 2.0, 33.36], [1.62, 4.0, 31.83], [4.51, 4.0, 31.83], [1.62, 0.0, 31.83], [4.51, 0.0, 31.83], [3.04, 6.0, 30.4], [0.18, 4.0, 30.4], [0.15, 2.0, 30.4], [3.05, 2.0, 30.41], [0.18, 0.01, 30.4], [0.16, 6.0, 30.37], [4.45, 0.04, 28.89], [1.61, 0.05, 28.89], [4.45, 3.96, 28.9], [1.61, 3.95, 28.89], [0.11, 2.0, 27.6], [3.07, 7.96, 27.38], [2.83, 6.0, 27.52], [5.76, 6.0, 27.61], [3.07, 4.04, 27.38], [2.91, 2.0, 27.13], [1.33, 4.19, 26.1], [1.33, 7.81, 26.1]], "relaxed_positions_A": [[2.03, 3.94, 7.06], [2.03, 0.07, 7.06], [5.54, 6.0, 7.25], [3.12, 2.0, 7.78], [0.28, 7.93, 7.89], [0.28, 4.07, 7.89], [3.17, 6.0, 7.57], [5.49, 2.0, 7.85], [4.09, 4.37, 8.99], [4.09, 7.63, 8.99], [1.03, 4.34, 9.7], [1.03, 7.65, 9.69], [2.6, 2.0, 10.02], [5.45, 6.0, 10.61], [2.92, 0.0, 10.62], [2.92, 4.0, 10.62], [0.32, 2.0, 10.78], [3.12, 6.0, 11.24], [4.59, 3.51, 11.78], [4.59, 0.49, 11.78], [1.73, 3.55, 12.34], [1.73, 0.45, 12.34], [0.24, 6.0, 12.84], [3.18, 2.0, 13.37], [0.0, 0.0, 13.44], [0.0, 4.0, 13.44], [2.58, 6.0, 13.52], [5.53, 2.0, 14.04], [4.03, 4.45, 14.54], [4.03, 7.54, 14.54], [1.15, 4.45, 15.13], [1.15, 7.54, 15.13], [2.64, 2.0, 15.63], [5.46, 6.0, 16.15], [2.88, 0.0, 16.23], [2.88, 4.0, 16.23], [0.3, 2.0, 16.3], [3.12, 6.0, 16.82], [4.61, 3.55, 17.32], [4.61, 0.45, 17.32], [1.73, 3.55, 17.92], [1.73, 0.45, 17.92], [0.24, 6.0, 18.41], [3.18, 2.0, 18.94], [0.0, 0.0, 19.01], [0.0, 4.0, 19.01], [2.58, 6.0, 19.09], [5.53, 2.0, 19.61], [4.03, 4.45, 20.11], [4.03, 7.54, 20.11], [1.16, 4.46, 20.7], [1.16, 7.53, 20.7], [2.66, 2.0, 21.21], [5.46, 6.0, 21.72], [2.87, 7.99, 21.81], [2.87, 4.01, 21.81], [0.33, 2.0, 21.86], [3.14, 6.0, 22.44], [4.7, 3.63, 22.8], [4.7, 0.37, 22.8], [1.79, 3.55, 23.51], [1.79, 0.45, 23.51], [0.31, 6.0, 24.05], [3.1, 2.0, 24.69], [5.7, 0.01, 24.51], [5.7, 3.99, 24.51], [2.68, 6.0, 24.72], [5.57, 2.0, 24.98], [4.06, 4.31, 25.68], [4.06, 7.69, 25.68], [4.25, 0.0, 47.06], [4.25, 4.0, 47.06], [-0.02, 2.0, 46.03], [3.04, 0.0, 45.64], [2.76, 6.0, 45.71], [-0.02, 6.0, 46.03], [3.04, 4.0, 45.64], [2.76, 2.0, 45.71], [1.48, 4.0, 44.41], [4.44, 4.0, 44.21], [1.48, -0.0, 44.41], [4.44, -0.0, 44.21], [3.0, 6.0, 42.81], [0.14, 4.0, 42.83], [0.15, 2.0, 42.83], [3.0, 2.0, 42.81], [0.14, 0.0, 42.83], [0.15, 6.0, 42.83], [4.46, 0.0, 41.38], [1.58, 0.0, 41.38], [4.46, 4.0, 41.38], [1.58, 4.0, 41.38], [0.13, 2.0, 39.84], [3.02, 0.0, 39.84], [3.02, 6.0, 39.84], [0.13, 6.0, 39.84], [3.02, 4.0, 39.84], [3.02, 2.0, 39.84], [1.58, 4.0, 38.31], [4.46, 4.0, 38.31], [1.58, 0.0, 38.31], [4.46, 0.0, 38.31], [3.02, 6.0, 36.78], [0.13, 4.0, 36.78], [0.13, 2.0, 36.78], [3.02, 2.0, 36.78], [0.13, 0.0, 36.78], [0.13, 6.0, 36.78], [4.46, 0.0, 35.25], [1.58, 0.0, 35.25], [4.46, 4.0, 35.25], [1.58, 4.0, 35.25], [0.13, 2.0, 33.72], [3.02, 0.0, 33.72], [3.02, 6.0, 33.72], [0.13, 6.0, 33.72], [3.02, 4.0, 33.72], [3.02, 2.0, 33.72], [1.58, 4.0, 32.18], [4.46, 4.0, 32.18], [1.58, 0.0, 32.18], [4.46, 0.0, 32.18], [3.0, 6.0, 30.64], [0.14, 3.99, 30.64], [0.1, 2.0, 30.74], [3.01, 2.0, 30.68], [0.14, 0.01, 30.64], [0.11, 6.0, 30.62], [4.42, 0.1, 29.09], [1.6, 0.12, 29.1], [4.42, 3.9, 29.09], [1.6, 3.88, 29.1], [0.12, 2.0, 27.7], [3.06, 7.96, 27.44], [2.85, 6.0, 27.87], [5.75, 6.0, 27.77], [3.06, 4.03, 27.44], [2.86, 2.0, 27.04], [1.31, 4.32, 26.17], [1.31, 7.68, 26.17]], "largest_force_eV_per_A": 0.059}, "notes_on_the_results": {"warnings": ["In the slab of RbMnF₃, the elements' potentials have shifted from the bulk's by amounts that differ by 0.33 eV, and their mean places its edges.", "RbMnF₃'s bare levels, and so the dipole, are those of its partly filled plane, and may be far from a real surface's. So may the line-up, where the crystals hardly bond.", "The joined cell has rearranged, moving an atom of F in RbMnF₃ by 2.6 Å, and another search could end elsewhere."]}, "run_times": ["structure search with the learned potential PET-MAD and D3 (140 atoms): 446 s on 16 vCPUs (AMD EPYC).", "r²SCAN+rVV10 potentials and edges of a bulk crystal in our DFT code, 2 runs (10 to 20 atoms): 6 to 14 s each on 16 vCPUs (AMD EPYC, Intel Xeon).", "HSE06 band edges of a bulk crystal in our DFT code (20 atoms): 22 s on 60 vCPUs (AMD EPYC).", "HSE06 band edges of a bulk crystal in our DFT code (10 atoms): 15 s on 16 vCPUs (AMD EPYC).", "r²SCAN+rVV10 relaxation of a slab in our DFT code, 3 runs (70 to 140 atoms): 41 to 1,982 s each on 16 vCPUs (AMD EPYC, Intel Xeon).", "r²SCAN+rVV10 single point of a slab in our DFT code (140 atoms): 270 s on 60 vCPUs (Intel Xeon).", "r²SCAN+rVV10 single point of a slab in our DFT code, 2 runs (70 atoms): 38 to 128 s each on 16 vCPUs (AMD EPYC, Intel Xeon)."]}